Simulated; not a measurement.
{"property": "nucleation of a metal on a surface: a small cluster, flat against heaped", "metal": "Al", "atoms": 3, "substrate": "graphene", "series": ["Al clusters on graphene, by the number of atoms", "Clusters of 3 atoms on graphene, by the metal", "Clusters of 3 Al atoms, by the substrate"], "slab": "It's one free-standing layer. Its cell has 50 atoms.", "method": "Plane-wave PAW DFT, with a dipole correction, a 4×4 k-mesh and 0.05 eV of Gaussian smearing, from which the energies are extrapolated to none. r²SCAN+rVV10 (cutoff 450 eV) chose the structures. PBEsol (420 eV) and rev-vdW-DF2 (420 eV) relaxed those again wherever they give a value, with no wider search. Each of these has its own lattice constant. In the DFT code each final energy had a search for lower electronic states with collinear spins, which doesn't try every magnetic order. There is no spin–orbit, zero-point or thermal term, and no vibrations were calculated. The free atom is in each method's lowest state, which needn't be the real atom's.", "search": "The learned potentials PET-MAD-S v1.6.0 and PET-OMat-S v1.0.0 (with D3) and a third one relaxed 370 random, grown and altered starts, and any that split or came within 4.3 Å of its periodic image was dropped. r²SCAN+rVV10 at 450 eV on a 2×2 k-mesh shifted off Γ began to relax 17 of their low structures, and went on with 8, of which 4 had the full settings. A potential also chose some of the relaxations' steps, but every structure here ends on DFT's own forces (at most 0.06 eV/Å, or 0.08 in the other relaxed methods).", "definitions": "A cluster is heaped if an atom sits on top of others, or stands over 1.2 Å above one and clearly further from the slab, so an upright one counts. Any other is called flat, and can be tilted, puckered or even three-dimensional. Either may be a saddle. One under which a bond of the slab has parted counts apart, as reacted. Reactions, alloying and defects weren't searched for. But for their difference, the energies are of the lower of flat and heaped, and a positive binding is a gain.", "known_errors": "This method missed our own marks against measurements. In r²SCAN+rVV10, dimers' binding on metals had a median error of 47% (0.09 eV; always guessing the measured median gives 34%), too strong in 6 of 14, with the right sign in 10 of 11 changes over 0.1 eV. Lone atoms' binding, nearly all on metals, had a median error of 26% (0.53 eV; always guessing the measured median gives 15%), too strong in 21 of 26, with the right sign in 48 of 62 changes over 0.1 eV. Whether the flat cluster of six is the lower gave the observed wetting in 50 of 59 pairs, and wrongly said 'wets' in 9 and 'does not wet' in 0, while guessing that metals alone are wetted gets 50. No nitride, silica or passivated face was among these. A search of twice the effort from another seed, on 25 random pairs of this sort, ended over 0.1 eV lower for 8 of 129 structures and as much higher for 1 (by at most 1.2 eV, or 11% of that one's binding against free atoms). It found 6 forms that the first hadn't, and missed 3. With a denser mesh (and a metal one layer thicker) or a wider sheet, the binding per atom of 12 clusters of four against free atoms moved by at most 0.09 eV (2%). Heaped less flat moved by at most 0.11 eV (10% of its mean size), but for one case whose new search missed the lowest heap, by 2.0 eV.", "energies_eV": {"heaped less flat, for the whole cluster (positive if flat is lower)": {"r²SCAN+rVV10": -0.31, "PBEsol": 0.02, "rev-vdW-DF2": -0.05}, "binding per atom, against lone adatoms": {"r²SCAN+rVV10": 0.51, "PBEsol": 0.33, "rev-vdW-DF2": 0.3}, "binding of the last atom, against a lone adatom": {"r²SCAN+rVV10": 1.3, "PBEsol": 0.92, "rev-vdW-DF2": 0.8}, "energy per atom over the bulk metal": {"r²SCAN+rVV10": 2.22, "PBEsol": 2.22, "rev-vdW-DF2": 1.94}, "binding per atom, against free atoms": {"r²SCAN+rVV10": 1.52, "PBEsol": 1.59, "rev-vdW-DF2": 1.41}}, "agreement_on_the_sign": {"heaped less flat, for the whole cluster (positive if flat is lower)": "too close to tell, as a value is within 0.05 eV of zero", "binding per atom, against lone adatoms": "all 3 methods agree"}, "structures_in_r²SCAN+rVV10": {"surface_cell_ang": [[12.27, 0.0], [6.14, 10.63]], "flat": {"shape": "planar", "raised_atoms": 0, "distances_between_neighbours_ang": [2.65, 2.68, 2.96], "each_atom's_nearest_in_the_slab_ang": ["C 2.52, C 2.61", "C 2.51, C 2.67", "C 2.50, C 2.61"], "heights_over_the_clean_slab's_highest_atom_but_H_ang": [2.56, 2.57, 2.6], "largest_move_of_a_slab_atom_but_H_ang": 0.17, "bader_charge_e": 1.03, "atoms'_Hirshfeld_moments_muB": [-0.2, 0.3, 0.1], "moment_of_the_cell_muB": 0.2, "work_function_eV": 3.59, "binding_within_the_cluster_lifted_off_and_frozen_eV": 3.98, "binding_of_that_frozen_cluster_to_the_slab_eV": 0.27, "distance_to_its_periodic_image_ang": 9.3, "atoms_from_its_middle_ang": ["Al -1.46 -0.79 -0.02", "Al 1.50 -0.69 -0.01", "Al -0.04 1.48 0.02"], "nearest_slab_atoms_ang": ["C 0.01 1.93 -2.44", "C 1.26 -0.21 -2.46", "C -1.23 -0.21 -2.46", "C -1.22 -1.63 -2.47", "C 0.01 0.50 -2.40", "C 1.25 -1.63 -2.49", "C 2.48 0.51 -2.54", "C -2.45 0.50 -2.54", "C -1.22 2.63 -2.53", "C 1.25 2.64 -2.53", "C -2.45 -2.34 -2.56", "C 2.48 -2.34 -2.57", "C 0.01 -2.34 -2.49"]}, "heaped": {"shape": "planar", "raised_atoms": 1, "distances_between_neighbours_ang": [2.5, 2.5, 2.55], "each_atom's_nearest_in_the_slab_ang": ["C 3.35", "C 5.49", "C 3.34"], "heights_over_the_clean_slab's_highest_atom_but_H_ang": [3.27, 5.42, 3.27], "largest_move_of_a_slab_atom_but_H_ang": 0.02, "bader_charge_e": 0.07, "atoms'_Hirshfeld_moments_muB": [0.3, 0.2, 0.3], "moment_of_the_cell_muB": 1.0, "work_function_eV": 4.2, "binding_within_the_cluster_lifted_off_and_frozen_eV": 4.2, "binding_of_that_frozen_cluster_to_the_slab_eV": 0.37, "distance_to_its_periodic_image_ang": 10.1, "atoms_from_its_middle_ang": ["Al 1.10 0.64 -0.71", "Al -0.01 0.01 1.43", "Al -1.10 -0.65 -0.72"], "nearest_slab_atoms_ang": ["C -0.59 -0.39 -4.01", "C 0.63 0.32 -4.01", "C 0.63 1.74 -4.00", "C -1.82 0.32 -4.00", "C -0.59 -1.81 -4.00", "C 1.86 -0.39 -4.00", "C 1.86 2.44 -4.00", "C -3.05 -0.39 -4.00", "C -1.82 -2.52 -4.00"]}}, "lone_adatom": {"binding_against_the_free_atom_eV": {"r²SCAN+rVV10": 1.01, "PBEsol": 1.26, "rev-vdW-DF2": 1.11}, "in_r²SCAN+rVV10": {"each_atom's_nearest_in_the_slab_ang": ["C 2.53, C 2.53, C 2.53, C 2.53, C 2.54, C 2.54"], "heights_over_the_clean_slab's_highest_atom_but_H_ang": [2.08], "largest_move_of_a_slab_atom_but_H_ang": 0.02, "bader_charge_e": 0.84, "atoms'_Hirshfeld_moments_muB": [0.0], "moment_of_the_cell_muB": 0.0, "work_function_eV": 3.13}}, "free_atom's_unpaired_electrons": {"r²SCAN+rVV10": 1.0, "PBEsol": 1.0, "rev-vdW-DF2": 1.0}, "bulk_metal_cohesive_energy_eV": {"r²SCAN+rVV10": 3.74, "PBEsol": 3.81, "rev-vdW-DF2": 3.35}, "clean_slab_in_r²SCAN+rVV10": {"work_function_eV": 4.27}, "other_runs": "Those of the lone adatom, the clean slab and the other references are in this pair's record of two atoms, and each smaller cluster's in its own.", "run_times": ["relaxations with a learned potential, and not DFT, 4 runs (53 atoms): 1 to 10 s each on one shared H100.", "search for a cluster's structures on the learned potential PET-MAD-S v1.6.0 (53 atoms): 122 s on 8 vCPUs (AMD EPYC).", "search for a cluster's structures on the learned potential PET-OMat-S v1.0.0 (53 atoms): 188 s on 8 vCPUs (AMD EPYC).", "r²SCAN+rVV10 points of a first look at a cluster, in the DFT code, 6 runs (53 atoms): 36 to 124 s each on 8 vCPUs (AMD EPYC).", "r²SCAN+rVV10 points of a first look at a cluster (first steps chosen on PET-OMat-S v1.0.0, corrected to them), in the DFT code, 7 runs (53 atoms): 57 to 177 s each on 8 vCPUs (AMD EPYC, Intel Xeon).", "r²SCAN+rVV10 points of a first look at a cluster (first steps chosen on PET-MAD-S v1.6.0, corrected to them), in the DFT code, 4 runs (53 atoms): 54 to 124 s each on 8 vCPUs (AMD EPYC, Intel Xeon).", "r²SCAN+rVV10 points that relax a cluster (first steps chosen on PET-OMat-S v1.0.0, corrected to them), in the DFT code, 3 runs (53 atoms): 36 to 89 s each on 8 vCPUs (AMD EPYC).", "r²SCAN+rVV10 points that relax a cluster, in the DFT code, 4 runs (53 atoms): 45 to 69 s each on 8 vCPUs (AMD EPYC, Intel Xeon).", "r²SCAN+rVV10 points that relax a cluster, with the search for lower states, in the DFT code, 3 runs (53 atoms): 278 to 440 s each on 16 vCPUs (AMD EPYC, Intel Xeon).", "r²SCAN+rVV10 points that relax a cluster, with the search for lower states (first steps chosen on PET-OMat-S v1.0.0, corrected to them), in the DFT code (53 atoms): 312 s on 16 vCPUs (AMD EPYC).", "PBEsol points that relax a cluster, with the search for lower states, in the DFT code, 2 runs (53 atoms): 173 to 215 s each on 16 vCPUs (AMD EPYC, Intel Xeon).", "rev-vdW-DF2 points that relax a cluster, with the search for lower states, in the DFT code, 2 runs (53 atoms): 158 to 198 s each on 16 vCPUs (AMD EPYC, Intel Xeon).", "r²SCAN+rVV10 single points of a cluster lifted off its slab, with the search for lower states, in the DFT code, 2 runs (3 atoms): 103 to 360 s each on 8 vCPUs (AMD EPYC)."]}